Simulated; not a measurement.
{"formula": "Bi2Ta3Se6", "space_group": "P6_3/mcm", "property": "Bader charges", "method": {"name": "r²SCAN+rVV10, with Bader's analysis of the density", "program": "our DFT code", "known_error": "In our tests on over 100 crystals, our DFT code's and VASP's mean charges of an element differed by 0.01 e in the median, and by about 0.3 e at most, in perchlorates, where our DFT code's match a calculation with all the electrons."}, "notes": ["A Bader charge is not an oxidation state: in a salt it's usually smaller, and in an alloy it also counts how the atoms share the space.", "Our own script averages the atoms' charges, and gives any maximum of the density on a bond between two like atoms of a non-metal or metalloid to those atoms.", "Electrons between the atoms, as in an electride, count as an atom's unless the density has a maximum there.", "The values leave out spin–orbit coupling."], "values": {"mean_charges_e": {"Bi": 0.42, "Ta": 1.51, "Se": -0.89}, "mean_basin_volumes_Å3": {"Bi": 38.8, "Ta": 14.1, "Se": 26.0}}, "structure": {"cell": {"a": 5.922, "c": 18.197}, "sites": [["Bi", "4d", "1/3", "2/3", 0], ["Ta", "6g", 0.3235, 0, 0.25], ["Se", "4e", 0, 0, 0.1552], ["Se", "8h", "1/3", "2/3", 0.1606]], "relaxed_in": "r²SCAN+rVV10", "starting_structure": "a guess, made by putting other elements into another crystal's structure, and relaxing or resizing it with learned potentials"}, "ground_state": {"method": "r²SCAN+rVV10", "program": "our DFT code", "energy_above_hull_meV_per_atom": 25, "magnetic_order": "none"}, "run_times": {"this_property": ["Our DFT code, r²SCAN+rVV10 single point with Bader charges (22 atoms, 243 k-points): 32 s on 16 vCPUs (Intel Xeon)."]}}